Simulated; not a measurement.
{"formula": "Fr2S3", "space_group": "Cmc2_1", "property": "relaxed structure and formation energy", "method": {"name": "r²SCAN+rVV10", "program": "dft", "known_error": "On compounds with a large volume per atom in our tests, it missed measured formation enthalpies by 0.06 eV per atom and volumes by 1.7% on average."}, "notes": ["A learned potential took the relaxation's first steps, and DFT finished it. No distortion of lower symmetry was looked for, except any that an order of spins or orbitals brings, so the crystal may be unstable against one.", "The values with spin–orbit coupling rest on a further run, with no atom moved. All the others leave it out.", "The hull is built from a list of measured and predicted phases of these elements, in the same method. Most of those were relaxed by a learned potential and then loosely by DFT, which in a few left the potential's cell as it was.", "A label such as Fr1 counts that element's sites, in the structure's order.", "Nearly all the compounds of Fr from which the hull is built are copies of like elements' compounds, so a missing competing phase is likelier than usual.", "Francium has no stable isotope, so this crystal is radioactive.", "The gap in r²SCAN+rVV10 is typically 20 to 30% too narrow, by our tests."], "values": {"formation_energy_eV_per_atom": -0.96, "energy_above_hull_meV_per_atom": 0, "band_gap_eV": 1.58, "gap_is_direct": false, "least_direct_gap_eV": 1.66, "density_g_per_cm3": 5.13, "volume_Å3_per_atom": 35.09, "magnetic_order": "none", "formation_energy_with_spin_orbit_eV_per_atom": -0.963, "band_gap_with_spin_orbit_eV": 1.57, "least_direct_gap_with_spin_orbit_eV": 1.65, "dimensions_of_bonding": 3, "is_polar": true, "nearest_neighbours_Å": {"S–S": 2.09, "Fr–S": 3.48}, "neighbours": {"Fr1": "10 S (7 at 3.53 to 3.68 and 3 at 4.37 to 4.44 Å) and 5 Fr (1 at 4.16, 2 at 4.33 and 2 at 4.46 Å)", "Fr2": "8 S at 3.48 to 4.00 Å [3 more S at 4.42 to 4.45 Å]", "S1": "2 S at 2.09 Å (107° apart) and 9 Fr (2 at 3.48 to 3.53 and 7 at 4.00 to 4.45 Å)", "S2": "1 S at 2.09 Å and 6 Fr at 3.52 to 3.68 Å"}, "lowest_mixture_of_other_formulas": [{"formula": "Fr2S2", "space_group": "P6_3/mmc", "share_of_atoms": 0.533, "formation_energy_eV_per_atom": -1.078, "structure_is_by_analogy": true}, {"formula": "Fr2S5", "space_group": "P2_12_12_1", "share_of_atoms": 0.467, "formation_energy_eV_per_atom": -0.735, "structure_is_by_analogy": true}], "energy_above_that_mixture_meV_per_atom": -42}, "structure": {"cell": {"a": 7.681, "b": 11.291, "c": 8.092}, "sites": [["Fr", "4a", 0, 0.0686, 0], ["Fr", "4a", 0, 0.3998, 0.2241], ["S", "4a", 0, 0.2924, 0.6951], ["S", "8b", 0.2189, 0.3321, 0.8377]], "relaxed_in": "r²SCAN+rVV10", "before_relaxation": {"source": "a guess, made by putting other elements into another crystal's structure, with its cell estimated from like compounds, by learned potentials and a fit to DFT's volumes", "space_group": "Cmc2_1", "cell": {"a": 7.897, "b": 11.232, "c": 8.335}, "sites": [["Fr", "4a", 0, 0.07, 0], ["Fr", "4a", 0, 0.3959, 0.2278], ["S", "4a", 0, 0.295, 0.7019], ["S", "8b", 0.218, 0.3362, 0.8414]]}}, "notes_on_the_results": {"notes": ["The formation energy is relative to bcc Fr (a calculated form, as the solid has never been made) and orthorhombic S₈.", "Another structure of this formula, one built by analogy with a form of Rb₂Te₃, in space group Pnma, lies 21 meV per atom above the crystal.", "The relaxed crystal is itself among the listed phases, one built by analogy with a form of Cs₂S₃.", "No moments survive from a start with parallel spins.", "The band gap is indirect, from a point near k = (0.59, 0, 0) to the zone-boundary point k = (0, 1, 0). The least direct gap lies at the zone-boundary point k = (0, 1, 0). Here k is in the reciprocal axes of the conventional cell."]}, "run_times": {"relaxation_and_ground_state": ["The learned potential PET-MAD, first guess at the structure, which DFT may not use (10 atoms): 11 s on 4 vCPUs (Intel Xeon).", "r²SCAN+rVV10 single point, 2 runs (10 atoms): 38 s (16 k-points) and 2.3 min (36 k-points, spin-polarised) on 4 vCPUs (Intel Xeon).", "r²SCAN+rVV10 relaxation (10 atoms, 36 k-points, 11 steps): 8.9 min on 4 vCPUs (Intel Xeon).", "r²SCAN+rVV10 relaxation (10 atoms, 128 k-points, 2 steps): 42 s on 16 vCPUs (Intel Xeon).", "r²SCAN+rVV10 single point with band energies (10 atoms, 36 k-points, bands at 53 k-points): 12 s on 16 vCPUs (AMD EPYC).", "r²SCAN+rVV10 single point with band energies (10 atoms, 36 k-points, bands at 23 k-points): 67 s on 4 vCPUs (Intel Xeon).", "r²SCAN+rVV10+SOC single point with band energies (10 atoms, 16 k-points, bands at 12 k-points): 77 s on 16 vCPUs (Intel Xeon).", "Together these used 88 vCPU-minutes."]}}